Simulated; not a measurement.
{"property": "how strain changes a point defect's energies", "host": "silicon", "formula": "Si", "defect": "S on a site of Si paired with an interstitial C", "symbol": "S_Si–C_i", "method": "Plane-wave PAW DFT, in a supercell of 256 sites with one k-point away from Γ, Gaussian smearing of 0.01 eV and no symmetry, at 0 K and without vibrations, dispersion or spin–orbit coupling. Each charge starts from its own lowest site, structure and spin, which a search of many sites, rebonded shapes and random moves had found in r²SCAN and HSE06, without strain and with an older build. HSE06 relaxed the atoms to 0.005 eV/Å without strain, and to 0.01 at each strain of the series. DD-r²SCAN and r²SCAN each moved the atoms again, without strain. Each method has its own lattice and elastic constants, and its cutoff's middle is 390 eV in HSE06, 450 eV in DD-r²SCAN and 450 eV in r²SCAN. DD-r²SCAN is a dielectric-dependent global hybrid on r²SCAN, whose 8.5% of exact exchange is the inverse of r²SCAN's optical permittivity. G₀W₀ gives only the slope of the host's gap, on r²SCAN's orbitals and lattice and among 6×6×6 k-points, and warned that its gap or screening isn't converged. Each relaxed cell was searched for lower electronic states, with an open shell's net spin held. A strained one starts from the unstrained structure and magnetic order, so another form may come lower under strain. Dipoles come from the stress less the perfect supercell's, averaged over the defect's own symmetry. Charged formation energies have Kumagai and Oba's correction, with r²SCAN's static permittivity and its slope in the strain. Their dipoles take the band edge's own slope, in place of the program's estimated offset.", "known_error": "Against measurements, and as a share of their mean size, HSE06 missed the volumes of 12 dopants in Si, Ge, GaAs and diamond by 20% on average, the pressure shifts of 16 levels in Si, Ge, GaAs and InP by 19%, and the traceless dipoles of 6 defects in Si and diamond by 26%, with every clear sign right. Most of those levels' shifts are largely the band's own. No other host was checked, and so no oxide or nitride.", "definitions": "Strain and stress are positive in tension. The conventional cell's a lies along x and its b in the plane of x and y, and tensors are listed as xx, yy, zz, yz, xz and xy. The elastic dipole is minus the formation energy's slope in the strain, with the atoms' chemical potentials fixed. The relaxation volume is that energy's slope in the pressure, where 1 Å³ is 6.24 meV/GPa. It's the crystal's change of volume at a fixed number of sites. An atom's listed neighbours are only its nearest, and may leave out bonds that are over about a tenth longer. A charged defect's values depend on where its electrons go, and have the Fermi level tied to the valence band's top unless they name the conduction band. Where a strain splits either edge, dipoles and slopes take its mean, while the series takes the highest valence state and the lowest conduction one. Under biaxial strain the crystal is a film on the named plane with a free face, and under uniaxial stress a bar along the named direction with free sides, both by linear elasticity. Slopes are for the printed orientation under each equivalent plane or direction. The series takes at each sign the one that lowers the energy most, as if the defect could turn.", "notes": ["By the search it can also take the charge 0, at which it wasn't strained."], "host_crystal": {"space_group": "Fd-3m", "a_b_c_Å": {"HSE06": [5.439, 5.439, 5.439], "DD-r²SCAN": [5.438, 5.438, 5.438], "r²SCAN": [5.444, 5.444, 5.444]}, "volume_per_atom_Å3": {"HSE06": 20.11, "DD-r²SCAN": 20.1, "r²SCAN": 20.17}, "bulk_modulus_GPa": {"HSE06": 98, "DD-r²SCAN": 99, "r²SCAN": 97}, "elastic_constants_in_HSE06_GPa": {"C11": 169, "C12": 63, "C44": 81}, "band_gap_eV": {"HSE06": 1.14, "DD-r²SCAN": 1.13, "r²SCAN": 0.77}, "gap_under_pressure_meV_per_GPa": {"HSE06": -17.8, "DD-r²SCAN": -17.0, "r²SCAN": -17.7, "G₀W₀": -15.4}, "dipole_to_add_per_unit_charge_for_the_conduction_band_in_HSE06_eV": [-1.7, -1.7, -1.7, 0.0, 0.0, 0.0]}, "states": [{"charge": 1, "net_spin_μB": 1, "structure_in_HSE06": {"point_group_within_0.04_Å": "m", "in_words": "One C has 1 S at 1.73 Å and 2 Si at 1.89 Å, and lies 0.87 Å from a site of Si, which in the perfect crystal has 4 neighbours at a mean 2.35 Å. One S has 1 C at 1.73 Å and 2 Si at 2.26 Å, and lies 0.92 Å from a site of Si, which in the perfect crystal has 4 neighbours at a mean 2.35 Å. The host's other largest moves are Si by 0.32 Å and Si by 0.32 Å. The largest moments, in μB, are 0.46 on C.", "nearest_atoms_Å": ["C 0.11 -0.12 -0.85", "S -0.11 0.12 0.85", "Si -1.11 1.11 -1.59", "Si 1.37 -1.37 -1.47", "Si 1.64 1.29 1.66", "Si -1.29 -1.64 1.66"]}, "Bader_charges_and_volumes_in_HSE06": "C -1.53 e and 16.4 Å³; S -0.79 e and 21.6 Å³", "elastic_dipole_eV": {"HSE06": [-1.4, -1.4, 14.0, -1.0, 1.0, 2.4], "DD-r²SCAN": [-1.4, -1.4, 14.4, -1.0, 1.0, 2.4], "r²SCAN": [-1.5, -1.5, 14.3, -1.0, 1.0, 2.2]}, "relaxation_volume_Å3": {"HSE06": 6.1, "DD-r²SCAN": 6.3, "r²SCAN": 6.3}, "relaxation_volume_with_the_Fermi_level_at_the_conduction_band_Å3": {"HSE06": 3.2, "DD-r²SCAN": 3.6, "r²SCAN": 3.4}, "slopes_of_the_formation_energy": {"meV_per_%_of_biaxial_strain": {"(0 0 1)": {"HSE06": 132, "DD-r²SCAN": 133, "r²SCAN": 134}, "(0 1 0), (1 0 0)": {"HSE06": -136, "DD-r²SCAN": -141, "r²SCAN": -139}}, "meV_per_%_of_strain_under_uniaxial_stress": {"[1 1 0]": {"HSE06": 36, "DD-r²SCAN": 37, "r²SCAN": 40}, "[1 -1 0]": {"HSE06": 88, "DD-r²SCAN": 88, "r²SCAN": 86}, "[1 0 -1], [0 1 1]": {"HSE06": -52, "DD-r²SCAN": -55, "r²SCAN": -54}, "[1 0 1], [0 1 -1]": {"HSE06": -75, "DD-r²SCAN": -77, "r²SCAN": -76}}}}], "agreement_of_the_methods": "Each of the defect's volumes and slopes has 3 methods. Of the 8 that aren't close to zero, they agree on every sign, and their range is a median 4% of the largest size.", "series_in_HSE06": {"hydrostatic_pressure": {"volume_change_%": [-1.5, 0.0, 1.5], "pressure_GPa": [1.52, 0.0, -1.42], "band_gap_eV": [1.109, 1.136, 1.162], "charge_+1": {"change_in_formation_energy_meV": [56, 0, -56], "the_same_at_the_conduction_band_meV": [29, 0, -30], "mean_distance_from_C_to_its_1_nearest_S_Å": [1.73, 1.734, 1.737], "mean_distance_from_S_to_its_1_nearest_C_Å": [1.73, 1.734, 1.737]}}, "biaxial_strain_on_(0 0 1)_unless_another_is_named": {"strain_%": [-2.0, -1.0, 0.0, 1.0, 2.0], "stress_GPa": [-3.92, -1.9, 0.0, 1.8, 3.49], "volume_change_per_unit_strain": 1.26, "band_gap_eV": [0.89, 1.015, 1.136, 0.965, 0.799], "rise_of_the_valence_top_beyond_its_mean_slope_meV": [97, 46, 0, 86, 169], "what_spin–orbit_coupling_would_add_to_that_rise_meV": [0, 0, 0, -14, -16], "charge_+1": {"plane": ["(0 0 1)", "(0 0 1)", null, "(0 1 0)", "(0 1 0)"], "change_in_formation_energy_meV": [-192, -92, 0, -53, -114], "the_same_at_the_conduction_band_meV": [-438, -214, 0, -224, -451], "mean_distance_from_C_to_its_1_nearest_S_Å": [1.729, 1.732, 1.734, 1.737, 1.739], "mean_distance_from_S_to_its_1_nearest_C_Å": [1.729, 1.732, 1.734, 1.737, 1.739]}}, "uniaxial_stress_along_[1 1 0]_unless_another_is_named": {"strain_%": [-1.0, 0.0, 1.0], "stress_GPa": [-1.76, 0.0, 1.7], "volume_change_per_unit_strain": 0.59, "band_gap_eV": [1.027, 1.136, 1.048], "rise_of_the_valence_top_beyond_its_mean_slope_meV": [74, 0, 40], "what_spin–orbit_coupling_would_add_to_that_rise_meV": [-13, 0, -5], "charge_+1": {"direction": ["[1 -1 0]", null, "[1 0 1]"], "change_in_formation_energy_meV": [-15, 0, -38], "the_same_at_the_conduction_band_meV": [-124, 0, -126], "mean_distance_from_C_to_its_1_nearest_S_Å": [1.732, 1.734, 1.735], "mean_distance_from_S_to_its_1_nearest_C_Å": [1.732, 1.734, 1.735]}}}, "run_times": ["HSE06 relaxation and search for lower states of the perfect supercell, in the DFT code (256 atoms): 30 s on one H200.", "HSE06 relaxation and search for lower states, in the DFT code (257 atoms): 43 s on one H100.", "HSE06 relaxations and searches for lower states under strain of the perfect supercell, in the DFT code, 3 runs (256 atoms): 59 to 105 s each on one H100.", "HSE06 relaxations and searches for lower states under strain of the perfect supercell, in the DFT code, 2 runs (256 atoms): 62 to 65 s each on one H200.", "HSE06 relaxations and searches for lower states under strain, in the DFT code (257 atoms): 269 s on one H100.", "DD-r²SCAN relaxation and search for lower states of the perfect supercell, in the DFT code (256 atoms): 47 s on one H200.", "DD-r²SCAN relaxation and search for lower states, in the DFT code (257 atoms): 48 s on one H100.", "r²SCAN relaxation and search for lower states of the perfect supercell, in the DFT code (256 atoms): 158 s on 16 vCPUs (AMD EPYC).", "r²SCAN relaxation and search for lower states, in the DFT code (257 atoms): 408 s on 16 vCPUs (AMD EPYC 9755)."]}